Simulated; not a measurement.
{"material": "F-43m InAs(111)A on P-3m1 CaMg₂As₂(0001)", "family": "junctions of semiconductors and insulators", "design": {"substrate": "CaMg2As2", "film": "InAs", "fit": 1}, "method": "One abrupt interface between two stoichiometric slabs in vacuum, at 0 K, with the film strained to the substrate. Indices are on the axes of each space group's standard setting. Each crystal was relaxed beforehand in r²SCAN+rVV10 in VASP. The learned potential PET-MAD ranked its faces and endings, and with D3 chose the arrangement, and but for magnetic metals and some other magnets set the film's thinning and inner displacements and each slab's far face, which DFT holds as they are. r²SCAN+rVV10 in our DFT code (PAW, 480 eV, dipole correction) relaxed up to 6 Å on each side of the interface, and the same atoms of each slab alone, for up to three pairs of endings. The values are those of the pair with the highest work of separation less the cost of its two cuts, which is the potential's less what the bare slabs gain in DFT. Band edges are those of the unstrained bulk crystals in HSE06, plus any spin–orbit shift from r²SCAN in VASP, lined up by the atoms' potentials in each slab's middle, and followed to the interface along any field there.", "check_against_measurements": {"summary": "The valence offsets were compared with published measurements on 103 pairs, whatever face was measured, and the conduction offsets on 40, many of them derived from measured gaps. They were 0.91 and 0.93 eV off (root mean square). Half of the valence offsets were within 0.38 eV, but 19 missed by over 1 eV, and the worst by 3.9 eV. Sorted afterwards, those with a face that is said to be made neutral by a partly filled plane, or with a warning of a field, did no better than predicting no change, and those with a gap of over 6 eV were about 1.2 eV off. The work and the dipole are unchecked. About a fifth of the library was added after this comparison: most of its magnets, ordered alloys and semimetals, every crystal of over 24 atoms, and those with Pr, Nd or a noble gas.", "properties": {"valence offset": {"bar": "missed, with a mean error in a change of 0.92 eV, against a bar of 0.35 and 1.76 for predicting no change", "least_change_taken_as_resolved": "0.95 eV"}, "conduction offset": {"bar": "missed, with a mean error in a change of 0.70 eV, against a bar of 0.35 and 1.42 for predicting no change", "least_change_taken_as_resolved": "0.95 eV"}}}, "known_limit": "Our DFT code often warns that a k-mesh, which is shifted off Γ, lacks the crystal's symmetry. For 107 bulk crystals with that warning, the HSE06 gaps were within 0.1 eV of VASP's. Its effect on the slabs is untested.", "warnings": ["Nothing tests how far the two crystals would react in time, or whether this interface could be grown. Other faces, endings or oxygen contents can give very different values."], "caution": "Some of these results are doubtful; see the notes after them.", "substrate": {"formula": "CaMg2As2", "space_group": "P-3m1", "lattice_lengths_A": [4.335, 4.335, 7.099], "face": "(0001)", "cells_in_the_ending": 1, "outer_planes_before_relaxing": "Mg, As at 0.8 Å, Ca at 2.6 Å", "on_the_relaxed_bare_face": "each element's outermost atom lies at a depth of 0.0 Å for Mg, 0.6 Å for As and 2.5 Å for Ca", "hse06_gap_eV": 1.84, "r2scan_rvv10_gap_without_spin_orbit_coupling_eV": 1.64, "spin_orbit_coupling_included": true, "bare_ionisation_energy_eV": 3.96, "bare_electron_affinity_eV": 2.12}, "film": {"formula": "InAs", "space_group": "F-43m", "lattice_lengths_A": [6.088, 6.088, 6.088], "face": "(111)A", "cells_in_the_ending": 4, "outer_planes_before_relaxing": "In₃, As₄ at 0.9 Å", "on_the_relaxed_bare_face": "each element's outermost atom lies at a depth of 0.0 Å for In and 0.1 Å for As", "note": "The lattice lengths are the unstrained crystal's, and the bare levels the strained film's.", "hse06_gap_eV": 0.29, "r2scan_rvv10_gap_without_spin_orbit_coupling_eV": 0.12, "spin_orbit_coupling_included": true, "bare_ionisation_energy_eV": 4.52, "bare_electron_affinity_eV": 4.23}, "fit": "4 cells of InAs(111)A on 4 of CaMg₂As₂(0001), with [01-1] along [11-20], in 65.1 Å² and 116 atoms; the film is strained by +0.7% and +0.7% in the plane and −0.5% along its normal", "values": {"valence_offset_eV": 0.04, "conduction_offset_eV": -1.51, "work_of_separation_J_per_m2": 1.14, "shortest_distance_across_A": 2.66, "interface_dipole_eV": 0.6, "alignment": "between types I and II, as the two valence edges are nearly level"}, "standard_errors": {}, "definitions": {"valence_offset_eV": "The film's valence edge less the substrate's.", "conduction_offset_eV": "The film's conduction edge less the substrate's.", "work_of_separation_J_per_m2": "The energy to part the interface into two relaxed slabs, with the film still strained.", "shortest_distance_across_A": "The shortest distance between an atom of the substrate and one of the film.", "interface_dipole_eV": "How far joining raises the film's levels against the substrate's, from where a common vacuum level puts them."}, "search": ["the learned potential PET-MAD, with D3's dispersion, relaxed 32 placings of 2 pairs of endings, and has a work of separation of 1.20 J/m² for this one", "CaMg₂As₂ ends, before relaxing and in one cell of its face, in Mg, As at 0.8 Å, Ca at 2.6 Å", "InAs(111)A is made neutral by a partly filled outer plane, and ends, before relaxing and in 4 cells of its face, in In₃, As₄ at 0.9 Å"], "other_endings": ["in the same DFT with InAs ending in As, In₄ at 2.6 Å, which ranks 0.64 J/m² behind: valence offset +0.18 eV, conduction offset −1.37 eV, dipole +1.46 eV and work of separation 0.57 J/m², with a bare ionisation energy of 5.23 eV for InAs and As–As nearest across (its joined cell's furthest atom, of As, moved 1.10 Å; less sure, for a field in a slab and a rearranged bare slab)"], "bonding": "shortest distance across 2.66 Å (As–Mg, the film's atom first); contacts within 1.17 times their covalent radii and 0.7 Å of both atoms' shortest: As–Mg 6.1 per nm² at 2.66–2.72 Å, In–As 4.6 per nm² at 2.84–2.85 Å, In–Mg 9.2 per nm² at 3.30 Å", "structure": {"cell_A": [[8.671, 0.0, 0.0], [-4.335, 7.509, 0.0], [0.0, 0.0, 57.6]], "symbols": "Mg As Ca As Mg Mg As Ca As Mg Mg As Ca As Mg Mg As Ca As Mg Mg As Ca As Mg Mg As Ca As Mg Mg As Ca As Mg Mg As Ca As Mg Mg As Ca As Mg Mg As Ca As Mg Mg As Ca As Mg Mg As Ca As Mg In As As As As In In In In As As As As In In In In As As As As In In In In As As As As In In In In As As As As In In In In As As As As In In In In As As As As In In In", "substrate_atoms": 60, "positions_from_the_learned_potential_A": [[2.16, 1.26, 6.67], [-0.0, 2.51, 7.29], [0.0, 0.0, 9.13], [2.17, 1.25, 10.87], [0.0, 2.5, 11.69], [2.17, 1.25, 13.59], [0.0, 2.5, 14.41], [0.0, 0.0, 16.19], [2.17, 1.25, 17.97], [0.0, 2.5, 18.79], [2.17, 1.25, 20.69], [-0.01, 2.51, 21.5], [0.0, 0.0, 23.24], [2.17, 1.25, 24.75], [0.16, 2.41, 25.85], [-0.0, 5.01, 6.67], [-2.17, 6.26, 7.29], [-2.16, 3.76, 9.13], [0.0, 5.01, 10.87], [-2.17, 6.26, 11.69], [0.0, 5.01, 13.59], [-2.17, 6.26, 14.41], [-2.17, 3.75, 16.19], [0.0, 5.01, 17.97], [-2.17, 6.26, 18.79], [0.0, 5.01, 20.69], [-2.17, 6.24, 21.5], [6.5, 3.75, 23.32], [-0.02, 4.99, 25.1], [-2.17, 6.44, 25.85], [6.5, 1.26, 6.67], [4.33, 2.51, 7.29], [4.34, 0.0, 9.13], [6.5, 1.25, 10.87], [4.34, 2.5, 11.69], [6.5, 1.25, 13.59], [4.34, 2.5, 14.41], [4.34, 0.0, 16.19], [6.5, 1.25, 17.97], [4.34, 2.5, 18.79], [6.5, 1.25, 20.69], [4.35, 2.51, 21.5], [4.33, 0.0, 23.24], [6.5, 1.27, 25.1], [4.18, 2.41, 25.85], [4.33, 5.01, 6.67], [2.17, 6.26, 7.29], [2.17, 3.76, 9.13], [4.34, 5.01, 10.87], [2.17, 6.26, 11.69], [4.34, 5.01, 13.59], [2.17, 6.26, 14.41], [2.17, 3.75, 16.19], [4.34, 5.01, 17.97], [2.17, 6.26, 18.79], [4.34, 5.01, 20.69], [2.17, 6.26, 21.52], [2.17, 3.75, 23.24], [4.36, 4.99, 25.1], [2.17, 6.26, 25.82], [6.5, 1.26, 50.93], [-0.12, 2.44, 49.43], [2.17, 6.41, 49.43], [-2.17, 6.26, 49.9], [4.45, 2.44, 49.43], [2.16, 1.1, 48.75], [4.46, 5.08, 48.75], [-0.13, 5.09, 48.75], [6.5, 1.27, 48.08], [2.16, 1.26, 46.05], [4.32, 5.01, 46.05], [-0.0, 5.01, 46.05], [6.5, 1.26, 45.59], [4.33, 0.01, 45.1], [6.49, 3.76, 45.1], [2.16, 3.76, 45.1], [8.66, 0.01, 45.1], [4.33, 0.01, 42.46], [6.49, 3.76, 42.46], [2.16, 3.76, 42.46], [8.66, 0.01, 42.46], [2.16, 6.27, 41.6], [-0.01, 2.51, 41.6], [4.33, 2.51, 41.6], [-2.18, 6.27, 41.6], [2.16, 6.27, 38.96], [-0.01, 2.51, 38.96], [4.33, 2.51, 38.96], [-2.18, 6.27, 38.96], [4.33, 5.01, 38.1], [2.16, 1.26, 38.1], [6.49, 1.26, 38.1], [-0.01, 5.01, 38.1], [4.33, 5.01, 35.47], [2.16, 1.26, 35.47], [6.49, 1.26, 35.47], [-0.01, 5.01, 35.47], [6.49, 3.76, 34.6], [4.33, 0.01, 34.6], [8.66, 0.01, 34.6], [2.16, 3.76, 34.6], [-2.17, 3.76, 31.95], [4.33, 0.01, 31.97], [0.01, 0.01, 31.97], [2.17, 3.75, 31.97], [0.01, 2.5, 31.1], [2.17, 6.26, 31.18], [-2.17, 6.27, 31.1], [4.33, 2.5, 31.1], [0.24, 2.37, 28.49], [2.17, 6.25, 28.53], [-2.16, 6.53, 28.48], [4.11, 2.36, 28.49], [4.47, 4.93, 27.95], [-0.13, 4.93, 27.95], [6.51, 1.4, 27.96]], "relaxed_positions_A": [[2.16, 1.26, 6.67], [-0.0, 2.51, 7.29], [0.0, 0.0, 9.13], [2.17, 1.25, 10.87], [0.0, 2.5, 11.69], [2.17, 1.25, 13.59], [0.0, 2.5, 14.41], [0.0, 0.0, 16.19], [2.17, 1.25, 17.97], [0.0, 2.5, 18.79], [2.17, 1.25, 20.69], [-0.01, 2.51, 21.51], [0.01, 0.0, 23.25], [2.17, 1.25, 24.77], [0.16, 2.41, 25.85], [-0.0, 5.01, 6.67], [-2.17, 6.26, 7.29], [-2.16, 3.76, 9.13], [0.0, 5.01, 10.87], [-2.17, 6.26, 11.69], [0.0, 5.01, 13.59], [-2.17, 6.26, 14.41], [-2.17, 3.75, 16.19], [0.0, 5.01, 17.97], [-2.17, 6.26, 18.79], [0.0, 5.01, 20.69], [-2.17, 6.24, 21.51], [6.5, 3.75, 23.33], [-0.02, 4.99, 25.13], [-2.17, 6.44, 25.85], [6.5, 1.26, 6.67], [4.33, 2.51, 7.29], [4.34, 0.0, 9.13], [6.5, 1.25, 10.87], [4.34, 2.5, 11.69], [6.5, 1.25, 13.59], [4.34, 2.5, 14.41], [4.34, 0.0, 16.19], [6.5, 1.25, 17.97], [4.34, 2.5, 18.79], [6.5, 1.25, 20.69], [4.35, 2.51, 21.51], [4.33, 0.0, 23.25], [6.5, 1.28, 25.13], [4.18, 2.41, 25.86], [4.33, 5.01, 6.67], [2.17, 6.26, 7.29], [2.17, 3.76, 9.13], [4.34, 5.01, 10.87], [2.17, 6.26, 11.69], [4.34, 5.01, 13.59], [2.17, 6.26, 14.41], [2.17, 3.75, 16.19], [4.34, 5.01, 17.97], [2.17, 6.26, 18.79], [4.34, 5.01, 20.69], [2.17, 6.26, 21.53], [2.17, 3.75, 23.25], [4.36, 4.99, 25.13], [2.17, 6.26, 25.84], [6.49, 1.26, 50.96], [-0.13, 2.45, 49.46], [2.16, 6.41, 49.46], [-2.18, 6.27, 49.94], [4.44, 2.44, 49.46], [2.16, 1.11, 48.78], [4.45, 5.09, 48.78], [-0.14, 5.09, 48.78], [6.49, 1.27, 48.12], [2.15, 1.27, 46.08], [4.31, 5.02, 46.08], [-0.01, 5.02, 46.08], [6.49, 1.26, 45.63], [4.32, 0.01, 45.13], [6.49, 3.77, 45.13], [2.15, 3.77, 45.13], [8.65, 0.01, 45.13], [4.32, 0.01, 42.5], [6.49, 3.77, 42.5], [2.15, 3.77, 42.5], [8.65, 0.01, 42.5], [2.15, 6.27, 41.63], [-0.02, 2.51, 41.63], [4.32, 2.51, 41.63], [-2.18, 6.27, 41.63], [2.15, 6.27, 39.0], [-0.02, 2.51, 39.0], [4.32, 2.51, 39.0], [-2.18, 6.27, 39.0], [4.32, 5.02, 38.14], [2.15, 1.26, 38.14], [6.49, 1.26, 38.14], [-0.02, 5.02, 38.14], [4.32, 5.02, 35.5], [2.15, 1.26, 35.5], [6.49, 1.26, 35.5], [-0.02, 5.02, 35.5], [6.49, 3.77, 34.64], [4.32, 0.01, 34.64], [8.65, 0.01, 34.64], [2.15, 3.77, 34.64], [-2.17, 3.76, 31.98], [4.32, 0.01, 32.01], [0.0, 0.01, 32.01], [2.16, 3.75, 32.01], [0.0, 2.5, 31.12], [2.16, 6.26, 31.2], [-2.17, 6.26, 31.13], [4.33, 2.51, 31.13], [0.28, 2.34, 28.5], [2.16, 6.26, 28.55], [-2.18, 6.54, 28.51], [4.08, 2.37, 28.51], [4.47, 4.93, 27.97], [-0.15, 4.91, 27.98], [6.51, 1.42, 27.98]], "largest_force_eV_per_A": 0.026}, "notes_on_the_results": {"warnings": ["InAs's bare levels, and so the dipole, are those of its partly filled plane, and may be far from a real surface's. So may the line-up, where the crystals hardly bond.", "r²SCAN all but closes InAs's gap, so its edges are less sure."]}, "run_times": ["structure search with the learned potential PET-MAD and D3 (116 atoms): 233 s on 16 vCPUs (AMD EPYC).", "r²SCAN+rVV10 potentials and edges of a bulk crystal in our DFT code, 2 runs (2 to 5 atoms): 4 to 8 s each on 16 vCPUs (AMD EPYC).", "HSE06 band edges of a bulk crystal in our DFT code, 2 runs (2 to 5 atoms): 6 to 8 s each on 16 vCPUs (AMD EPYC).", "r²SCAN+rVV10 relaxation of a slab in our DFT code, 5 runs (56 to 116 atoms): 35 to 383 s each on 16 vCPUs (AMD EPYC, Intel Xeon).", "r²SCAN+rVV10 single point of a slab in our DFT code, 5 runs (56 to 116 atoms): 76 to 325 s each on 16 vCPUs (AMD EPYC, Intel Xeon)."]}